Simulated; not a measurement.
{"film": "amorphous In–Ga oxide (In:Ga = 1:5)", "defect": "one added O", "series": "Added O atoms in amorphous In–Ga oxide (In:Ga = 1:5), from site to site", "method": "Plane-wave PAW DFT in our DFT code, at the one k-point (¼, ¼, ¼) and at the film's own fixed lattice. r²SCAN found the structures, with the middle of a smooth cutoff at 330 eV in the searches and then at 540 eV. HSE06, DD-PBE0 and HISS are single points at those structures, at 510 eV. DD-PBE0 has 1/ε∞ = 0.298 of exact exchange, by the film's calculated ε∞, and HISS is a double range-separated hybrid. An even number of electrons was relaxed without spin, and then tested for a lower magnetic state in r²SCAN, but in the hybrids only at a peroxide's saddles with a narrow gap. \"HSE06, relaxed\" is no single point, but has each structure converged again in HSE06. At each charge DFT relaxed starting structures about the site. Where a first round of those gave a form of the wanted sort, with an even number of electrons, a learned potential proposed more. The lowest form of that sort was taken, which needn't be the lowest in the cell. Where hops were searched, it then settled, step by step, into any lower minimum that it reaches with its charge kept, either over less than 0.2 eV or, if that minimum is no hop away, by a way no higher than its lowest hop. The film wasn't annealed about it. At −2 the added O is an oxide ion like the rest, and is taken to be the one that is left over when all O are matched to the perfect film's sites by the least movement. At 0 two O are bonded, as a peroxide. The first starts lay within about 3.5 Å of the chosen O, and were followed wherever they relaxed to. The charge −1, which has one hole within 4.2 Å of the added O, was searched from their forms. A single hole counts as trapped if two atoms have at least 0.45 of its spin in r²SCAN, by Hirshfeld's moments. r²SCAN tends to spread a hole, and to distort the film too little about it. It may find none where a hybrid would, and the hybrids' single points may bind one too weakly. That, or a missed form, would make the correlation energy U too low. So a hole was also relaxed in HSE06 directly, with the metals pushed back from one O near the defect, and the spin set there. It began from r²SCAN's lowest minimum, or from the form with no hole, and r²SCAN's starts may include its result. In \"HSE06, relaxed\", levels and comparisons between sites take the lower of the two forms, unless that hole went over 4.2 Å away. Where it's over 0.1 eV the lower, those comparisons leave out the other methods' values that involve this charge, as a film's means always do. They leave out those values in every method where HSE06's hole didn't stay at the defect, and r²SCAN's lies over 0.2 eV above one that spread or went elsewhere. A hop moves the defect by over 1.5 Å, or changes which anions are bonded to each other. It keeps its charge all the way, and in r²SCAN has a barrier back of at least 0.15 eV. Ways on which the charge leaves for a band weren't aimed at, and don't count. An oxide ion often moves by pushing on the next, so any O within 3 Å of it may make that move. But where the spare's own place moves no more than 1.5 Å, it's called a rearrangement, and isn't ranked among the ion's hops. A peroxide's paths were searched without spin, so a lower one on which its two holes part would be missed. A hop's barrier is r²SCAN's highest saddle over the start, with no zero-point energy or correction for images. Where it has several, those within 0.1 eV of that one were tested too, and some lower ones, as where its prefactor is large. So was every saddle at which a peroxide's bond is over 1.6 Å long, or shared with a third O, as the hybrids raise those. Its rate adds the waiting time over any of them that lengthens the wait by a quarter or more in some method. An untested one may still be the slowest. A rate is along that one way, and counts no time in any minimum but the start. A hop's end may fall further. A single hop may be undone, so these aren't the activation energies of diffusion. Climbing-image nudged elastic bands (NEBs) ran towards the likeliest neighbouring minima. A saddle was sought at each hump, and any that converged was relaxed down both sides, until saddles, or NEBs with no hump, joined the two ends, or a few rounds had run. The lowest hops found are given, with each sort of end in turn. Rates are from harmonic transition-state theory with quantum modes and no thermal expansion, times Skodje and Truhlar's tunnelling factor for a parabolic barrier. A prefactor is one saddle's rate divided by exp(−barrier/kT), so it includes the zero-point energy, which the barrier leaves out. Every method's rate has r²SCAN's prefactor, in which any other mode within 15 cm⁻¹ of zero counts as 15. The modes are the whole cell's, at the lower cutoff. Structures and charges are r²SCAN's. A way that was still unjoined after a few rounds of NEBs was dropped, unless those put it under every joined hop, in which case more were run. In, Ga and Zn count as bonded to O, F or N within 2.65, 2.35 and 2.5 Å, and to Cl within 0.35 more. Two anions are bonded within 2.1 Å, or 2.3 with Cl. A metal's count of O leaves out an added O₂. Its bond to O is broken or made if it passes that length by 0.15 Å on both sides.", "film's_making": "The film is modelled by 8 cubic, periodic and stoichiometric cells of 180 atoms, with no surface and no hydrogen of their own. A learned potential cooled each from a melt, at 10 K/ps from 1,900 to 700 K, at no pressure. r²SCAN relaxed the cells to zero pressure, though a cube keeps a shear stress of about 1 GPa, and aged them: it put a vacancy (neutral, and +2) or a proton at each O, or a hydride beside each metal atom, relaxed, undid that and relaxed again, and kept any form that was over 0.04 eV lower with no O–O or metal–metal bond. A wider search can still find lower ones. A sputtered or ALD film isn't made so, and its structure may differ.", "known_errors": "At 14 sites of seven such defects in two compositions, r²SCAN's search was repeated with about twice the starts and paths. Two, of F and Cl in an O's place, found lower starts and hadn't ended. Of the others' 14 lowest barriers, eight stayed within 0.05 eV, and six fell, by 3 to 23%, so a lower hop is often missed. Converged again in cells four times as large, in r²SCAN at the lower cutoff, 13 barriers moved by 0.06 eV (root mean square; 4% of their mean), and one of them by about 20%. Another, which moves 26 atoms, didn't converge there. At the same structures, 94 r²SCAN barriers, none of them O₂'s, differed in VASP by 0.05 eV (root mean square; 4% of their mean), and the oxide ion's by 9%. Against the RPA at the same structures, 131 barriers of F, Cl, N₂ and the oxide ion differed by 8% in r²SCAN, 4% in HSE06, 5% in DD-PBE0 and 14% in HISS (root mean squares, over their mean of 1.3 eV). But 31 of a peroxide were on average 5% under the RPA's in r²SCAN, and 28% over it in HSE06, 33% in DD-PBE0 and 55% in HISS. These defects' prefactors weren't tested, and nor was the harmonic approximation.", "lab_check": "We know of no measured barrier or rate that is surely this defect's, so these values are unchecked.", "cell": {"atoms": "In12 Ga60 O108", "side_Å": 12.94, "film's_density_g/cm³": 5.5}, "site": "cell 7, site 85, an O that was chosen at random, apart from its cell's others", "charges": [{"charge": "−2", "start": {"it_is": "an oxide ion", "its_anions": [{"atom": "O", "its_metals_(and_how_many_O_each_has)": "Ga at 1.84 Å (4 O), Ga at 1.93 Å (5 O), Ga at 2.05 Å (6 O)", "Bader_charge_e": -1.32}]}, "other_charges'_lowest_forms,_with_electrons_at_the_conduction_edge": {"0": {"away_Å": 2.5, "over_this_start,_with_that_move_but_no_barrier_eV": {"r²SCAN": 2.35, "HSE06": 2.63, "DD-PBE0": 3.61, "HISS": 3.34, "HSE06, relaxed": 2.68}}, "−1": {"away_Å": 0.6, "over_this_start,_with_that_move_but_no_barrier_eV": {"r²SCAN": 1.44, "HSE06": 1.71, "DD-PBE0": 2.2, "HISS": 2.06, "HSE06, relaxed": 1.73}}}, "search": "22 relaxations at neighbouring places, 20 NEBs and 18 saddles, some of which may be the same", "hops": [{"hop": "the spare oxide ion moves on", "the_spare's_place_moves,_whichever_O_takes_it,_by_Å": 5.58, "saddles_on_the_way": 2, "film's_change": {"furthest_move": "O by 1.60 Å", "move_over_0.5_Å": "6 O and 1 Ga", "bonds_broken": "2 In–O and 6 Ga–O", "bonds_made": "6 Ga–O"}, "saddle": {"its_unstable_mode_moves_most": "O", "moving_O's_metals": "Ga at 1.87 Å (5 O), Ga at 1.94 Å (5 O), Ga at 2.29 Å (5 O), Ga at 2.34 Å (6 O)", "atoms_within_3.5_Å_of_the_moving_O_xyz": "O 0.00 0.00 0.00; Ga 1.27 -0.39 1.32; Ga -1.34 0.68 -1.23; Ga 0.93 2.07 -0.26; Ga -1.74 -0.80 1.34; O -2.29 0.91 0.51; O 2.40 0.86 0.05; O -0.26 -0.32 2.61; O 0.93 -2.52 -0.59; O -0.52 -0.34 -2.68; O -0.61 2.40 -1.32; O 0.06 2.53 1.35; O -2.62 -1.48 -0.21; In -0.60 -2.28 -2.02; O 1.40 -2.15 1.99; Ga -1.86 2.40 1.49", "imaginary_wavenumber_cm⁻¹": 168}, "end": {"it_is": "an oxide ion", "its_anions": [{"atom": "O", "its_metals_(and_how_many_O_each_has)": "Ga at 1.84 Å (4 O), Ga at 1.96 Å (5 O), Ga at 1.96 Å (5 O)", "Bader_charge_e": -1.3}]}, "end_over_the_start_eV": {"r²SCAN": 0.74, "HSE06": 0.67, "DD-PBE0": 0.68, "HISS": 0.65, "HSE06, relaxed": 0.66}, "barrier_eV": {"r²SCAN": 0.9, "HSE06": 0.86, "DD-PBE0": 0.88, "HISS": 0.91, "HSE06, relaxed": 0.86}, "barrier's_range_across_methods": {"eV": 0.05, "percent_of_their_mean": 6}, "zero-point_change_eV": -0.01, "rates": {"100 °C": {"prefactor_THz": 4.6, "log10_of_the_rate_per_second": {"r²SCAN": 0.5, "HSE06": 1.1, "DD-PBE0": 0.8, "HISS": 0.4, "HSE06, relaxed": 1.1}, "range_in_decades": 0.7}, "250 °C": {"prefactor_THz": 4.3, "log10_of_the_rate_per_second": {"r²SCAN": 4.0, "HSE06": 4.4, "DD-PBE0": 4.2, "HISS": 3.9, "HSE06, relaxed": 4.4}, "range_in_decades": 0.5}, "400 °C": {"prefactor_THz": 4.2, "log10_of_the_rate_per_second": {"r²SCAN": 5.9, "HSE06": 6.2, "DD-PBE0": 6.1, "HISS": 5.8, "HSE06, relaxed": 6.2}, "range_in_decades": 0.4}}}, {"hop": "the spare oxide ion moves on", "the_spare's_place_moves,_whichever_O_takes_it,_by_Å": 2.0, "saddles_on_the_way": 1, "film's_change": {"furthest_move": "O by 2.00 Å", "move_over_0.5_Å": "8 O, 2 Ga and 1 In", "bonds_broken": "2 In–O and 6 Ga–O", "bonds_made": "6 Ga–O"}, "saddle": {"its_unstable_mode_moves_most": "O", "moving_O's_metals": "Ga at 1.80 Å (4 O), Ga at 1.91 Å (5 O)", "atoms_within_3.5_Å_of_the_moving_O_xyz": "O 0.00 0.00 0.00; Ga 1.70 0.27 0.52; Ga -0.27 1.73 -0.77; O 1.67 1.86 -0.54; O -1.95 1.62 0.48; O -0.43 -0.31 2.67; Ga -0.06 -2.59 -1.02; O -0.83 -2.59 0.62; O -0.75 1.19 -2.48; Ga -2.02 0.44 2.10; O 0.64 -1.58 -2.43; O 2.78 -1.05 -0.24; Ga -0.10 -2.23 2.39; O 2.30 0.72 2.23; O -3.23 -0.53 0.99; Ga -3.37 0.74 -0.38", "imaginary_wavenumber_cm⁻¹": 59}, "end": {"it_is": "an oxide ion", "its_anions": [{"atom": "O", "its_metals_(and_how_many_O_each_has)": "Ga at 1.84 Å (4 O), Ga at 1.92 Å (5 O), Ga at 1.96 Å (6 O)", "Bader_charge_e": -1.32}]}, "end_over_the_start_eV": {"r²SCAN": 0.69, "HSE06": 0.6, "DD-PBE0": 0.56, "HISS": 0.46, "HSE06, relaxed": 0.58}, "barrier_eV": {"r²SCAN": 1.0, "HSE06": 0.93, "DD-PBE0": 0.91, "HISS": 0.83, "HSE06, relaxed": 0.93}, "barrier's_range_across_methods": {"eV": 0.17, "percent_of_their_mean": 18}, "zero-point_change_eV": 0.04, "rates": {"100 °C": {"prefactor_THz": 0.4, "log10_of_the_rate_per_second": {"r²SCAN": -1.9, "HSE06": -1.0, "DD-PBE0": -0.7, "HISS": 0.4, "HSE06, relaxed": -0.9}, "range_in_decades": 2.3}, "250 °C": {"prefactor_THz": 0.5, "log10_of_the_rate_per_second": {"r²SCAN": 2.1, "HSE06": 2.7, "DD-PBE0": 2.9, "HISS": 3.7, "HSE06, relaxed": 2.7}, "range_in_decades": 1.6}, "400 °C": {"prefactor_THz": 0.55, "log10_of_the_rate_per_second": {"r²SCAN": 4.3, "HSE06": 4.8, "DD-PBE0": 4.9, "HISS": 5.5, "HSE06, relaxed": 4.8}, "range_in_decades": 1.3}}}], "barriers_of_the_other_hops_that_were_found,_in_r²SCAN_at_the_lower_cutoff_eV": [1.64, 1.68, 1.76]}, {"charge": "0", "start": {"it_is": "a peroxide ion", "bonds": ["O–O at 1.467 Å"], "its_anions": [{"atom": "O", "its_metals_(and_how_many_O_each_has)": "Ga at 1.88 Å (5 O), In at 2.13 Å (5 O)", "Bader_charge_e": -0.73}, {"atom": "O", "its_metals_(and_how_many_O_each_has)": "Ga at 1.86 Å (4 O)", "Bader_charge_e": -0.66}]}, "other_charges'_lowest_forms,_with_electrons_at_the_conduction_edge": {"−1": {"away_Å": 2.2, "over_this_start,_with_that_move_but_no_barrier_eV": {"r²SCAN": -0.92, "HSE06": -0.91, "DD-PBE0": -1.41, "HISS": -1.28, "HSE06, relaxed": -0.94}}, "−2": {"away_Å": 2.5, "over_this_start,_with_that_move_but_no_barrier_eV": {"r²SCAN": -2.35, "HSE06": -2.63, "DD-PBE0": -3.61, "HISS": -3.34, "HSE06, relaxed": -2.68}}}, "search": "36 relaxations at neighbouring places, 11 NEBs and 10 saddles, some of which may be the same", "hops": [{"hop": "the O–O bond passes to another pair of O", "saddles_on_the_way": 1, "film's_change": {"furthest_move": "O by 1.90 Å", "move_over_0.5_Å": "2 O", "bonds_made": "2 Ga–O"}, "saddle": {"its_unstable_mode_moves_most": "O", "bonds": ["O–O at 1.894 Å", "O–O at 1.845 Å"], "its_anions": [{"atom": "O", "its_metals_(and_how_many_O_each_has)": "Ga at 1.95 Å (6 O), Ga at 1.97 Å (5 O), Ga at 1.97 Å (6 O)", "Bader_charge_e": -1.06}, {"atom": "O", "its_metals_(and_how_many_O_each_has)": "Ga at 1.87 Å (5 O), Ga at 2.11 Å (5 O), In at 2.13 Å (5 O)", "Bader_charge_e": -1.05}, {"atom": "O", "its_metals_(and_how_many_O_each_has)": "Ga at 1.96 Å (6 O), Ga at 1.99 Å (5 O)", "Bader_charge_e": -0.66}], "moving_O's_metals": "Ga at 1.96 Å (6 O), Ga at 1.99 Å (5 O)", "atoms_within_3.5_Å_of_the_moving_O_xyz": "O 0.00 0.00 0.00; O -1.03 1.51 -0.22; O 1.02 -1.59 0.09; Ga -0.93 -1.72 0.13; Ga 0.78 1.31 -1.28; O 1.59 2.09 0.19; O -1.70 -1.59 -1.61; O 1.72 0.04 -2.26; O -2.61 -1.08 0.67; O -0.46 -1.67 2.36; In -0.10 2.66 1.32; Ga 1.46 -1.75 2.00; Ga 2.13 -1.78 -1.53; Ga -2.86 1.81 -0.04", "imaginary_wavenumber_cm⁻¹": 273}, "end": {"it_is": "a peroxide ion", "bonds": ["O–O at 1.501 Å"], "its_anions": [{"atom": "O", "its_metals_(and_how_many_O_each_has)": "Ga at 1.98 Å (6 O), Ga at 2.00 Å (5 O), Ga at 2.24 Å (6 O)", "Bader_charge_e": -0.77}, {"atom": "O", "its_metals_(and_how_many_O_each_has)": "Ga at 1.88 Å (6 O), Ga at 2.10 Å (5 O)", "Bader_charge_e": -0.68}]}, "end_over_the_start_eV": {"r²SCAN": 0.71, "HSE06": 0.78, "DD-PBE0": 0.8, "HISS": 0.86, "HSE06, relaxed": 0.77}, "barrier_eV": {"r²SCAN": 1.08, "HSE06": 1.48, "DD-PBE0": 1.59, "HISS": 1.84, "HSE06, relaxed": 1.48}, "barrier's_range_across_methods": {"eV": 0.75, "percent_of_their_mean": 50}, "zero-point_change_eV": -0.04, "rates": {"100 °C": {"prefactor_THz": 9.6, "log10_of_the_rate_per_second": {"r²SCAN": -1.7, "HSE06": -7.0, "DD-PBE0": -8.5, "HISS": -11.8, "HSE06, relaxed": -7.1}, "range_in_decades": 10.2}, "250 °C": {"prefactor_THz": 7.7, "log10_of_the_rate_per_second": {"r²SCAN": 2.4, "HSE06": -1.4, "DD-PBE0": -2.4, "HISS": -4.8, "HSE06, relaxed": -1.4}, "range_in_decades": 7.3}, "400 °C": {"prefactor_THz": 7.0, "log10_of_the_rate_per_second": {"r²SCAN": 4.7, "HSE06": 1.7, "DD-PBE0": 1.0, "HISS": -0.9, "HSE06, relaxed": 1.7}, "range_in_decades": 5.6}}}], "barriers_of_the_other_hops_that_were_found,_in_r²SCAN_at_the_lower_cutoff_eV": [1.24, 1.42, 1.53, 1.61, 1.75, 1.99], "notes": ["In r²SCAN, HSE06, DD-PBE0, HISS and relaxed HSE06, another charge's lowest form lies under the top of every hop that was found, so it may sooner change its charge in a film that has free electrons. Doing so in place may take more."]}], "note_on_the_runs": "A run of rough relaxations has up to four, with the time of all and the steps of the longest.", "run_times": ["rough r²SCAN relaxations of a search, in our DFT code, 15 runs (181 atoms): 455 to 4,090 s each on 4 vCPUs (AMD EPYC, AMD EPYC 9755, Intel Xeon).", "rough r²SCAN bands, with their saddles and descents, in our DFT code, 31 runs (181 atoms): 228 to 3,294 s each on 4 vCPUs (AMD EPYC, AMD EPYC 9755, Intel Xeon).", "r²SCAN saddle search and single point, in our DFT code, 3 runs (181 atoms): 253 to 635 s each on 8 vCPUs (AMD EPYC, Intel Xeon).", "single points in HSE06, DD-PBE0, HISS, with the search for lower states, in our DFT code, 5 runs (181 atoms): 902 to 2,246 s each on 16 vCPUs (AMD EPYC, Intel Xeon).", "HSE06 saddle search and single point, in our DFT code, 2 runs (181 atoms): 754 to 1,183 s each on 16 vCPUs (AMD EPYC).", "r²SCAN relaxation and single point, in our DFT code, 3 runs (181 atoms): 208 to 401 s each on 8 vCPUs (AMD EPYC, AMD EPYC 9755, Intel Xeon).", "HSE06 relaxation and single point, in our DFT code (181 atoms): 21 s on one H100.", "the whole cell's rough r²SCAN force constants, by finite differences, in our DFT code, 5 runs (181 atoms): 198 to 247 s each on one H100.", "HSE06 relaxation and single point, in our DFT code, 2 runs (181 atoms): 552 to 890 s each on 16 vCPUs (AMD EPYC, Intel Xeon).", "single points in HSE06, DD-PBE0, HISS, with the search for lower states, in our DFT code (181 atoms): 40 s on one H100.", "HSE06 saddle search and single point, in our DFT code (181 atoms): 34 s on one H100."]}